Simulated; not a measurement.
{"property": "local vibrational modes of a defect", "host": "bixbyite In₂O₃", "formula": "In2O3", "defect": "N on a site of O paired with Sn on a site of In", "symbol": "N_O–Sn_In", "charge": "+1", "space_group_of_the_host": "Ia-3", "series": ["Local modes of N on a site of O paired with another defect, in bixbyite In₂O₃", "Local modes of N_O–Sn_In in bixbyite In₂O₃, by charge", "Local modes of N_O–Sn_In(+1) across hosts"], "method": "Every value is calculated by DFT, and not measured, in the plane-wave PAW program VASP 6.6.1, and is in the meta-GGA r²SCAN unless it's under another method's name. The cell has 80 sites, on the lattice of r²SCAN in our DFT code, with one mean-value k-point, a cutoff of 500 eV and the PAW files In_d, N_GW_new, O_GW_new and Sn_d. Its charge has a uniform background, and its forces no correction for that. Each run began with a rough one in PBEsol, from neutral atoms, whose mismatch in charge can set off a BRMIX warning there. The form and spin that it starts from were the lowest at this charge in HSE06, in a search of many sites, shapes and spins in our DFT code, on an earlier build, in which this charge is stable for some Fermi levels. That leaves out states whose carrier spreads into the host's bands. Such a search misses a lower form in about 4% of cases. r²SCAN relaxed that start, and moved the light atom (N#1) by ±0.02 Å along three axes. The other force constants began as the perfect supercell's in r²SCAN, with guessed springs for new bonds. Those that a local mode needs were then calculated, by further moves along it, until at least 95% of it lay along calculated moves. That analysis is by our own code. To compare methods, the screened hybrid HSE06 and the GGAs PBEsol and RPBE were each set to relax the defect in that cell, and to move it there along the highest of those modes, up to three (only the highest of a degenerate set), allowing for a small change in their shape. All keep that one lattice. Each method's own would change its values. There is no dispersion term, spin–orbit coupling, temperature or zero-point expansion of the lattice.", "lab_check": "For modes of heavier atoms, r²SCAN passed a check against 45 measured lines in semiconductors, with none in an oxide. It found no mode for one. Its harmonic values of the rest were 2.0% off on average and 9% at worst, and its changes between defects in one host were 8% off, with the right sign in 269 of the 270 that were over 3%. HSE06 was about 2% off, and PBEsol and RPBE 3 to 4% too low. Over both H and heavier atoms, 45 isotope shifts were 4.6% off. Most of the measured lines were read in abstracts, reviews and tables, and no mode in a gap of the host's bands was among them.", "known_error": "In 95 defects in oxides, nitrides and other crystals with wide gaps, a cell of about twice this size changed local modes by 0.5% on average and 2.6% at most, but for one that relaxed otherwise. A 2×2×2 k-mesh changed those of about 120 defects by 0.2% on average and 3% at most. Harder PAW files at 950 eV changed 115 defects' modes by 0.5% on average and 7% at most. Moving every atom changed three defects' by at most 0.2%. A mode near a band's edge can count as local in one cell and not in another, and one can be missed if it's weakly localised, above all in a gap, or if it lies mostly on a displaced neighbour. Under 1,000 cm⁻¹ HSE06's values, which come from its forces, are now and then rough. ", "definitions": "A local mode here lies outside the perfect crystal's phonon bands (over 1% above their top, or in a gap and 2.5% clear of them), and has at least 30% of its kinetic energy on the light atoms and their neighbours. The defect's other atoms may have modes of their own, which are given apart, and only where they were calculated and lie over 2% above the bands. The point group is that of the atoms within about 3 Å of the defect, to 0.05 Å. Modes that it makes degenerate are given as one, at their mean, since the cell's shape and its k-points can split them, and can lower the point group too. Wavenumbers are harmonic unless they're called anharmonic, and are for each element's commonest isotope. Whether a mode shows in infrared absorption or Raman scattering isn't calculated. A light atom's force constants and own wavenumbers are with every other atom held, along its three principal axes, and aren't lines of a spectrum. Its quartiles are those of the wavenumbers among which its kinetic energy along that axis is shared once all atoms move. Inside the host's bands these are rough, since they rest mostly on the perfect crystal's force constants, and are no sharp lines. A small v is a vacancy.", "notes": ["The perfect host's force constants were calculated with the PAW file In_d_GW in place of In_d."], "structure_in_r²SCAN": {"shape": "One N lies on a 4-fold site of O, with 1 Sn at 2.12 Å, 3 In at 2.17 to 2.46 Å and 1 O at 2.78 Å. One Sn lies on a 6-fold site of In, with 5 O at 2.08 to 2.11 Å and 1 N at 2.12 Å. Those two atoms are 2.12 Å apart.", "point_group": "C1", "atoms_Å": {"N#1": "0.000 0.000 0.000", "Sn#2": "-1.253 0.859 -1.479", "In#3": "1.682 0.865 1.054", "In#4": "-1.244 -1.699 0.717", "In#5": "1.349 -1.392 -1.519", "O#6": "-2.677 -0.436 -0.604"}, "largest_force_left_eV/Å": 0.007}, "electrons_in_r²SCAN": {"net_spin_μB": 1, "moments_in_the_atoms'_spheres_μB": {"N#1": 0.57}, "least_gap_within_one_spin_at_the_k_point_eV": 1.28, "energies_of_other_net_spins_above_it_unrelaxed_eV": {"3 μB": 2.4}}, "top_of_the_host's_phonon_bands_in_r²SCAN": "628 cm⁻¹, from the force constants of a perfect cell of 160 sites. Those lack the long-range field of the longest longitudinal optical waves, which may lie higher, or in a gap. Without that field a gap among the optical bands can also close, and a mode in it then isn't listed.", "local_modes": [{"r²SCAN_wavenumber_cm⁻¹": 654, "degeneracy": 1, "lies": "4% above the host's phonon bands, but so near them that the longest longitudinal optical waves, which the cell lacks, may reach it", "shares_of_its_kinetic_energy": {"N#1": 0.59, "O#6": 0.17}, "moves_for_a_longest_of_1": {"N#1": "-0.85 -0.10 -0.52", "O#6": "0.38 0.33 0.07"}, "changes_of_bonds_with_those_moves": {"N#1–Sn#2": -0.86, "N#1–In#3": 1.0, "N#1–In#4": -0.39}, "direction_of_N#1's_move": "15° from a ⟨110⟩ direction", "isotopes_in_r²SCAN": [{"change": "¹⁵N in place of ¹⁴N at N#1", "wavenumber_cm⁻¹": 643, "shift_cm⁻¹": -11.1}, {"change": "¹⁸O in place of ¹⁶O at O#6", "wavenumber_cm⁻¹": 649, "shift_cm⁻¹": -5.0}], "by_method_cm⁻¹": {"r²SCAN": 654, "HSE06": 658, "PBEsol": 627, "RPBE": 645}, "methods'_range_as_%_of_their_mean": 4.7}], "light_atoms_in_r²SCAN": [{"atom": "N#1", "neighbours_Å": {"Sn#2": 2.12, "In#3": 2.165, "In#4": 2.224, "In#5": 2.463}, "principal_axes": [{"axis": "-0.85 -0.12 -0.51", "force_constant_eV/Å²": 18.8, "own_wavenumber_cm⁻¹": 604, "quartiles_cm⁻¹": [590, 650, 650]}, {"axis": "-0.17 -0.86 0.48", "force_constant_eV/Å²": 11.1, "own_wavenumber_cm⁻¹": 464, "quartiles_cm⁻¹": [440, 480, 510]}, {"axis": "-0.50 0.49 0.71", "force_constant_eV/Å²": 6.42, "own_wavenumber_cm⁻¹": 353, "quartiles_cm⁻¹": [280, 300, 400]}]}], "bonds_by_method_Å": {"N#1–Sn#2": {"r²SCAN": 2.12, "HSE06": 2.118, "PBEsol": 2.117, "RPBE": 2.117}}, "host_crystal": {"primitive_cell_Å": ["5.0785 5.0785 5.0785", "5.0785 -5.0785 -5.0785", "-5.0785 5.0785 -5.0785"], "supercell_matrices": {"80 sites": [[1, 0, 1], [0, 1, 1], [-1, -1, 0]]}}, "run_times": ["r²SCAN relaxation, force constants and local modes, in VASP, in the small cell (80 atoms): 5,570 s on 16 vCPUs (Intel Xeon).", "HSE06 relaxation and displacements, in VASP, in the small cell (80 atoms): 3,400 s on 32 vCPUs (AMD EPYC).", "PBEsol relaxation and displacements, in VASP, in the small cell (80 atoms): 1,129 s on 16 vCPUs (AMD EPYC).", "RPBE relaxation and displacements, in VASP, in the small cell (80 atoms): 909 s on 16 vCPUs (AMD EPYC).", "r²SCAN single point at another spin, in VASP, in the small cell (80 atoms): 198 s on 16 vCPUs (AMD EPYC)."]}